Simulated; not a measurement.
{"property": "nucleation of a metal on a surface: a small cluster, flat against heaped", "metal": "Cu", "atoms": 6, "substrate": "TiN(111), with a full layer of O in the places of the next N, and H on one O in three", "series": ["Cu clusters on TiN(111), with a full layer of O in the places of the next N, and H on one O in three, by the number of atoms", "Clusters of 6 atoms on TiN(111), with a full layer of O in the places of the next N, and H on one O in three, by the metal", "Clusters of 6 Cu atoms, by the substrate"], "slab": "The slab was cut from the bulk crystal, with 7 atomic layers, of which 4 are Ti. The lowest 3 are held at the bulk's places. A held layer of O covers its back. Its cell has 112 atoms. The full, ordered layer is an idealised ending.", "method": "Plane-wave PAW DFT, with a dipole correction, a 3×3 k-mesh and 0.15 eV of Gaussian smearing, from which the energies are extrapolated to none. r²SCAN+rVV10 (cutoff 570 eV) chose the structures. RPBE (510 eV) and PBEsol (510 eV) relaxed those again wherever they give a value, with no wider search. All are on r²SCAN+rVV10's lattice. In the DFT code each final energy had a search for lower electronic states with collinear spins, which doesn't try every magnetic order. There is no spin–orbit, zero-point or thermal term, and no vibrations were calculated. The free atom is in each method's lowest state, which needn't be the real atom's.", "search": "The learned potentials PET-MAD-S v1.6.0 and PET-OMat-S v1.0.0 (with D3) and a third one relaxed 522 random, grown and altered starts, and any that split or came within 4.3 Å of its periodic image was dropped. r²SCAN+rVV10 at 450 eV on a 2×2 k-mesh shifted off Γ began to relax 19 of their low structures, and went on with 3, of which 3 had the full settings. A potential also chose some of the relaxations' steps, but every structure here ends on DFT's own forces (at most 0.06 eV/Å, or 0.08 in the other relaxed methods). In RPBE the lone adatom is a lower one, at another site or spin than the one that is printed, from a separate search for its diffusion in the same cell. The clusters had no such search, so that is left out of the agreement on the binding's sign.", "definitions": "A cluster is heaped if an atom sits on top of others, or stands over 1.2 Å above one and clearly further from the slab, so an upright one counts. Any other is called flat, and can be tilted, puckered or even three-dimensional. Either may be a saddle. One under which a bond of the slab has parted counts apart, as reacted. Reactions, alloying and defects weren't searched for. But for their difference, the energies are of the lower of flat and heaped, and a positive binding is a gain.", "known_errors": "This method missed our own marks against measurements. In r²SCAN+rVV10, dimers' binding on metals had a median error of 47% (0.09 eV; always guessing the measured median gives 34%), too strong in 6 of 14, with the right sign in 10 of 11 changes over 0.1 eV. Lone atoms' binding, nearly all on metals, had a median error of 26% (0.53 eV; always guessing the measured median gives 15%), too strong in 21 of 26, with the right sign in 48 of 62 changes over 0.1 eV. Whether the flat cluster of six is the lower gave the observed wetting in 50 of 59 pairs, and wrongly said 'wets' in 9 and 'does not wet' in 0, while guessing that metals alone are wetted gets 50. No nitride, silica or passivated face was among these. A search of twice the effort from another seed, on 25 random pairs of this sort, ended over 0.1 eV lower for 8 of 129 structures and as much higher for 1 (by at most 1.2 eV, or 11% of that one's binding against free atoms). It found 6 forms that the first hadn't, and missed 3. With a denser mesh (and a metal one layer thicker) or a wider sheet, the binding per atom of 12 clusters of four against free atoms moved by at most 0.09 eV (2%). Heaped less flat moved by at most 0.11 eV (10% of its mean size), but for one case whose new search missed the lowest heap, by 2.0 eV.", "doubts": ["Some of these results are doubtful; see the notes after them."], "note": "Its flat form's atoms differ in height by 1.1 Å, so that form isn't a level layer.", "energies_eV": {"heaped less flat, for the whole cluster (positive if flat is lower)": {"r²SCAN+rVV10": -0.5, "RPBE": -0.49, "PBEsol": -0.6}, "binding per atom, against lone adatoms": {"r²SCAN+rVV10": 1.43, "RPBE": 1.37, "PBEsol": 1.37}, "binding of the last atom, against a lone adatom": {"r²SCAN+rVV10": 1.96, "RPBE": 1.72, "PBEsol": 1.96}, "energy per atom over the bulk metal": {"r²SCAN+rVV10": 1.49, "RPBE": 1.18, "PBEsol": 1.46}, "binding per atom, against free atoms": {"r²SCAN+rVV10": 2.65, "RPBE": 1.86, "PBEsol": 2.62}, "binding against two clusters, of 4 and 2 atoms": {"r²SCAN+rVV10": 2.51, "RPBE": 2.1, "PBEsol": 2.56}, "binding against two clusters, of 3 and 3 atoms": {"r²SCAN+rVV10": 1.99, "RPBE": 1.47, "PBEsol": 2.04}}, "agreement_on_the_sign": {"heaped less flat, for the whole cluster (positive if flat is lower)": "all 3 methods agree", "binding per atom, against lone adatoms": "all 2 methods agree"}, "reacted_over_the_lowest_intact_in_r²SCAN+rVV10_eV": -0.87, "structures_in_r²SCAN+rVV10": {"surface_cell_ang": [[10.35, 0.0], [-5.17, 8.96]], "flat": {"shape": "three-dimensional", "raised_atoms": 0, "distances_between_neighbours_ang": [2.34, 2.34, 2.34, 2.34, 2.34, 2.34, 2.36, 2.36, 2.36], "each_atom's_nearest_in_the_slab_ang": ["H 2.40", "H 2.40", "H 2.40", "O 1.92", "O 1.92", "O 1.92"], "heights_over_the_clean_slab's_highest_atom_but_H_ang": [2.89, 2.89, 2.89, 1.76, 1.76, 1.76], "largest_move_of_a_slab_atom_but_H_ang": 0.07, "bader_charge_e": 0.51, "atoms'_Hirshfeld_moments_muB": [0.0, 0.0, 0.0, 0.0, 0.0, 0.0], "moment_of_the_cell_muB": 0.0, "work_function_eV": 4.67, "binding_within_the_cluster_lifted_off_and_frozen_eV": 11.8, "binding_of_that_frozen_cluster_to_the_slab_eV": 3.58, "distance_to_its_periodic_image_ang": 6.3, "atoms_from_its_middle_ang": ["Cu -0.01 -1.36 0.57", "Cu 1.19 0.68 0.57", "Cu -1.18 0.69 0.57", "Cu -2.05 -1.17 -0.57", "Cu 0.01 2.35 -0.57", "Cu 2.03 -1.19 -0.57"], "nearest_slab_atoms_ang": ["O -2.59 -1.50 -2.37", "O 0.00 2.99 -2.37", "O 2.60 -1.49 -2.37", "H 0.00 0.00 -1.41", "O 0.00 0.00 -2.40", "Ti 0.91 1.54 -3.48", "Ti 0.88 -1.56 -3.48", "Ti -1.79 0.02 -3.48", "O 0.00 -2.99 -2.44", "O -2.59 1.49 -2.44", "O 2.59 1.50 -2.44"]}, "heaped": {"shape": "three-dimensional", "raised_atoms": 2, "distances_between_neighbours_ang": [2.31, 2.31, 2.38, 2.38, 2.38, 2.38, 2.39, 2.39, 2.39, 2.46, 2.46, 2.49], "each_atom's_nearest_in_the_slab_ang": ["O 1.93", "H 3.41", "H 3.43", "H 2.12", "O 1.87", "O 1.93"], "heights_over_the_clean_slab's_highest_atom_but_H_ang": [1.81, 3.7, 3.7, 2.94, 1.77, 1.81], "largest_move_of_a_slab_atom_but_H_ang": 0.08, "bader_charge_e": 0.57, "atoms'_Hirshfeld_moments_muB": [0.0, 0.1, 0.1, 0.1, 0.0, 0.0], "moment_of_the_cell_muB": 0.4, "work_function_eV": 4.05, "binding_within_the_cluster_lifted_off_and_frozen_eV": 12.19, "binding_of_that_frozen_cluster_to_the_slab_eV": 3.69, "distance_to_its_periodic_image_ang": 6.4, "atoms_from_its_middle_ang": ["Cu -2.00 0.53 -0.81", "Cu -1.24 -0.70 1.08", "Cu 1.25 -0.68 1.08", "Cu -0.01 1.20 0.31", "Cu 0.01 -0.89 -0.85", "Cu 1.99 0.56 -0.81"], "nearest_slab_atoms_ang": ["O 0.01 -0.91 -2.72", "O -2.57 0.62 -2.65", "O 2.59 0.62 -2.65", "H 0.02 2.00 -1.65", "H -2.52 -2.32 -1.64", "H 2.53 -2.34 -1.64", "O 0.01 2.11 -2.65", "Ti 0.90 0.58 -3.80", "Ti -1.70 -0.84 -3.79", "Ti -1.77 2.12 -3.76", "Ti 0.81 -2.40 -3.78"]}, "reacted": {"shape": "three-dimensional", "distances_between_neighbours_ang": [2.27, 2.32, 2.35, 2.35, 2.36, 2.37, 2.37, 2.44, 2.54, 2.55], "each_atom's_nearest_in_the_slab_ang": ["O 1.90", "O 1.93", "O 1.92", "H 1.62", "H 3.74", "H 1.58, O 1.90"], "heights_over_the_clean_slab's_highest_atom_but_H_ang": [1.72, 1.82, 1.78, 2.77, 3.73, 1.59], "slab_bonds_parted": {"H–O": 1}, "largest_move_of_a_slab_atom_but_H_ang": 0.14, "bader_charge_e": 1.39, "atoms'_Hirshfeld_moments_muB": [0.0, 0.0, 0.0, 0.0, 0.0, 0.0], "moment_of_the_cell_muB": 0.0, "work_function_eV": 3.93, "distance_to_its_periodic_image_ang": 6.3, "atoms_from_its_middle_ang": ["Cu 1.18 -1.74 -0.51", "Cu 1.31 0.69 -0.42", "Cu -0.73 1.87 -0.46", "Cu -0.61 -0.26 0.54", "Cu 1.46 -0.71 1.49", "Cu -2.60 0.16 -0.65"], "nearest_slab_atoms_ang": ["H -2.17 -0.73 0.58", "O 1.73 -2.16 -2.28", "O -3.39 0.83 -2.25", "O -0.84 2.36 -2.32", "O 1.77 0.85 -2.29", "O -0.82 -0.65 -2.38", "Ti -2.55 -0.68 -3.38", "O -3.42 -2.14 -2.35", "Ti 0.00 -2.16 -3.36", "Ti 0.03 0.84 -3.38", "H 1.72 3.80 -1.27", "O -0.83 -3.64 -2.35", "H 4.30 -0.69 -1.26", "Ti 2.57 -0.65 -3.40"]}}, "lone_adatom": {"binding_against_the_free_atom_eV": {"r²SCAN+rVV10": 1.22, "RPBE": 0.49, "PBEsol": 1.25}, "in_r²SCAN+rVV10": {"each_atom's_nearest_in_the_slab_ang": ["O 1.92, O 1.92"], "heights_over_the_clean_slab's_highest_atom_but_H_ang": [1.16], "largest_move_of_a_slab_atom_but_H_ang": 0.11, "bader_charge_e": 0.61, "atoms'_Hirshfeld_moments_muB": [0.0], "moment_of_the_cell_muB": 0.0, "work_function_eV": 3.15}}, "free_atom's_unpaired_electrons": {"r²SCAN+rVV10": 1.0, "RPBE": 1.0, "PBEsol": 1.0}, "bulk_metal_cohesive_energy_eV": {"r²SCAN+rVV10": 4.14, "RPBE": 3.04, "PBEsol": 4.08}, "clean_slab_in_r²SCAN+rVV10": {"work_function_eV": 3.55}, "other_runs": "Those of the lone adatom, the clean slab and the other references are in this pair's record of two atoms, and each smaller cluster's in its own.", "notes_on_the_results": {"doubts": ["The intact adatom, and at least the dimer, are only metastable.", "The lone adatom is only metastable. A separate search found one that stretches or opens a bond of the surface, and is more strongly bound by 1.24 eV in r²SCAN+rVV10 (50% of its binding) and 1.43 eV in RPBE (74% of its binding).", "With 6 Cu a reacted structure lies lower in r²SCAN+rVV10, so the intact ones that the energies use are only metastable."]}, "run_times": ["relaxations with a learned potential, and not DFT, 4 runs (118 atoms): 2 to 27 s each on one shared H100.", "search for a cluster's structures on the learned potential PET-MAD-S v1.6.0 (118 atoms): 600 s on 8 vCPUs (Intel Xeon).", "search for a cluster's structures on the learned potential PET-OMat-S v1.0.0 (118 atoms): 359 s on 8 vCPUs (Intel Xeon).", "r²SCAN+rVV10 points of a first look at a cluster, in the DFT code, 6 runs (118 atoms): 160 to 199 s each on 8 vCPUs (AMD EPYC 9755, Intel Xeon).", "r²SCAN+rVV10 points of a first look at a cluster (first steps chosen on PET-MAD-S v1.6.0, corrected to them), in the DFT code, 7 runs (118 atoms): 179 to 286 s each on 8 vCPUs (AMD EPYC 9755, Intel Xeon).", "r²SCAN+rVV10 points of a first look at a cluster (first steps chosen on PET-OMat-S v1.0.0, corrected to them), in the DFT code, 6 runs (118 atoms): 186 to 222 s each on 8 vCPUs (AMD EPYC 9755).", "r²SCAN+rVV10 points that relax a cluster, in the DFT code (118 atoms): 95 s on 8 vCPUs (AMD EPYC 9755).", "r²SCAN+rVV10 points that relax a cluster, with the search for lower states, in the DFT code (118 atoms): 1,158 s on 32 vCPUs (AMD EPYC 9755).", "r²SCAN+rVV10 points that relax a cluster, with the search for lower states (first steps chosen on PET-MAD-S v1.6.0, corrected to them), in the DFT code, 2 runs (118 atoms): 1,401 to 2,209 s each on 32 vCPUs (AMD EPYC, AMD EPYC 9755).", "RPBE points that relax a cluster, with the search for lower states, in the DFT code (118 atoms): 411 s on 32 vCPUs (Intel Xeon).", "PBEsol points that relax a cluster, with the search for lower states, in the DFT code (118 atoms): 444 s on 32 vCPUs (AMD EPYC 9755).", "r²SCAN+rVV10 single points of a cluster lifted off its slab, with the search for lower states, in the DFT code, 2 runs (6 atoms): 132 to 438 s each on 8 vCPUs (AMD EPYC 9755).", "RPBE points that relax a cluster, with the search for lower states (first steps chosen on PET-MAD-S v1.6.0, corrected to them), in the DFT code (118 atoms): 314 s on 32 vCPUs (AMD EPYC).", "PBEsol points that relax a cluster, with the search for lower states (first steps chosen on PET-MAD-S v1.6.0, corrected to them), in the DFT code (118 atoms): 586 s on 32 vCPUs (AMD EPYC 9755)."]}